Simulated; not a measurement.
{"material": "Fm-3m GeTe(110) on Pca2₁ ZrO₂(110)", "family": "junctions of semiconductors and insulators", "design": {"substrate": "ZrO2 Pca2_1", "film": "GeTe Fm-3m", "fit": 1}, "method": "One abrupt interface between two stoichiometric slabs in vacuum, at 0 K, with the film strained to the substrate. Indices are on the axes of each space group's standard setting. Each crystal was relaxed beforehand in r²SCAN+rVV10 in VASP. The learned potential PET-MAD ranked its faces and endings, and with D3 chose the arrangement, and but for magnetic metals and some other magnets set the film's thinning and inner displacements and each slab's far face, which DFT holds as they are. r²SCAN+rVV10 in our DFT code (PAW, 480 eV, dipole correction) relaxed up to 6 Å on each side of the interface, and the same atoms of each slab alone, for up to three pairs of endings. The values are those of the pair with the highest work of separation less the cost of its two cuts, which is the potential's less what the bare slabs gain in DFT. Band edges are those of the unstrained bulk crystals in HSE06, plus any spin–orbit shift from r²SCAN in VASP, lined up by the atoms' potentials in each slab's middle, and followed to the interface along any field there.", "check_against_measurements": {"summary": "The valence offsets were compared with published measurements on 103 pairs, whatever face was measured, and the conduction offsets on 40, many of them derived from measured gaps. They were 0.91 and 0.93 eV off (root mean square). Half of the valence offsets were within 0.38 eV, but 19 missed by over 1 eV, and the worst by 3.9 eV. Sorted afterwards, those with a face that is said to be made neutral by a partly filled plane, or with a warning of a field, did no better than predicting no change, and those with a gap of over 6 eV were about 1.2 eV off. The work and the dipole are unchecked. About a fifth of the library was added after this comparison: most of its magnets, ordered alloys and semimetals, every crystal of over 24 atoms, and those with Pr, Nd or a noble gas.", "properties": {"valence offset": {"bar": "missed, with a mean error in a change of 0.92 eV, against a bar of 0.35 and 1.76 for predicting no change", "least_change_taken_as_resolved": "0.95 eV"}, "conduction offset": {"bar": "missed, with a mean error in a change of 0.70 eV, against a bar of 0.35 and 1.42 for predicting no change", "least_change_taken_as_resolved": "0.95 eV"}}}, "known_limit": "Our DFT code often warns that a k-mesh, which is shifted off Γ, lacks the crystal's symmetry. For 107 bulk crystals with that warning, the HSE06 gaps were within 0.1 eV of VASP's. Its effect on the slabs is untested.", "warnings": ["Spin–orbit coupling may close or invert GeTe's gap, which these edges don't allow for, so they may be out by a few tenths of an eV.", "Nothing tests how far the two crystals would react in time, or whether this interface could be grown. Other faces, endings or oxygen contents can give very different values."], "substrate": {"formula": "ZrO2", "space_group": "Pca2_1", "lattice_lengths_A": [5.272, 5.064, 5.085], "face": "(110)", "cells_in_the_ending": 1, "outer_planes_before_relaxing": "ZrO₃, Zr at 0.4 Å, O at 0.9 Å, O at 1.3 Å", "on_the_relaxed_bare_face": "each element's outermost atom lies at a depth of 0.0 Å for O and 0.4 Å for Zr", "hse06_gap_eV": 5.5, "r2scan_rvv10_gap_without_spin_orbit_coupling_eV": 4.39, "spin_orbit_coupling_included": true, "bare_ionisation_energy_eV": 6.95, "bare_electron_affinity_eV": 1.45}, "film": {"formula": "GeTe", "space_group": "Fm-3m", "lattice_lengths_A": [5.945, 5.945, 5.945], "face": "(110)", "cells_in_the_ending": 1, "outer_planes_before_relaxing": "GeTe, GeTe at 2.1 Å", "on_the_relaxed_bare_face": "each element's outermost atom lies at a depth of 0.0 Å for Te and 0.3 Å for Ge", "note": "The lattice lengths are the unstrained crystal's, and the bare levels the strained film's.", "hse06_gap_eV": 0.28, "r2scan_rvv10_gap_without_spin_orbit_coupling_eV": 0.12, "spin_orbit_coupling_included": true, "bare_ionisation_energy_eV": 4.53, "bare_electron_affinity_eV": 4.25}, "fit": "3 cells of GeTe(110) on 2 of ZrO₂(110), with [1-1-2] along [1-10], in 74.3 Å² and 186 atoms; the film is strained by +0.4% and −1.2% in the plane and +0.4% along its normal", "values": {"valence_offset_eV": 3.6, "conduction_offset_eV": -1.62, "work_of_separation_J_per_m2": 0.78, "shortest_distance_across_A": 1.88, "interface_dipole_eV": 1.18, "alignment": "straddling (type I), with the lower conduction edge in GeTe and the higher valence edge in GeTe"}, "standard_errors": {}, "definitions": {"valence_offset_eV": "The film's valence edge less the substrate's.", "conduction_offset_eV": "The film's conduction edge less the substrate's.", "work_of_separation_J_per_m2": "The energy to part the interface into two relaxed slabs, with the film still strained.", "shortest_distance_across_A": "The shortest distance between an atom of the substrate and one of the film.", "interface_dipole_eV": "How far joining raises the film's levels against the substrate's, from where a common vacuum level puts them."}, "search": ["the learned potential PET-MAD, with D3's dispersion, relaxed 32 placings of 2 pairs of endings, and has a work of separation of 0.87 J/m² for this one", "ZrO₂ ends, before relaxing and in one cell of its face, in ZrO₃, Zr at 0.4 Å, O at 0.9 Å, O at 1.3 Å", "GeTe ends, before relaxing and in one cell of its face, in GeTe, GeTe at 2.1 Å"], "other_endings": ["in the same DFT with ZrO₂ ending in O, Zr₂O at 0.6 Å, O₂ at 0.9 Å, ZrO₃ at 2.4 Å, which ranks 0.06 J/m² behind: valence offset +3.64 eV, conduction offset −1.58 eV, dipole +1.12 eV and work of separation 0.86 J/m², with a bare ionisation energy of 7.05 eV for ZrO₂ and Ge–O nearest across (its joined cell's furthest atom, of Ge, moved 1.39 Å; less sure, for a rearranged joined cell and the start of a reaction or of mixing)"], "bonding": "shortest distance across 1.88 Å (Ge–O, the film's atom first); contacts within 1.17 times their covalent radii and 0.7 Å of both atoms' shortest: Ge–O 2.7 per nm² at 1.88–1.95 Å, Te–Zr 2.7 per nm² at 2.99–3.09 Å, Ge–Zr 2.7 per nm² at 3.08–3.19 Å", "structure": {"cell_A": [[0.0, 7.31, 0.0], [-10.171, 0.0, 0.0], [0.0, 0.0, 53.76]], "symbols": "O O O Zr Zr O O Zr Zr O O O O O O Zr Zr O O Zr Zr O O O O O O Zr Zr O O Zr Zr O O O O O O Zr Zr O O Zr Zr O O O O O O Zr Zr O O Zr Zr O O O O O O Zr Zr O O Zr Zr O O O O O O Zr Zr O O Zr Zr O O O O O O Zr Zr O O Zr Zr O O O O O O Zr Zr O O Zr Zr O O O O O O Zr Zr O O Zr Zr O O O Ge Te Ge Te Ge Te Ge Te Ge Te Ge Te Ge Te Ge Te Ge Te Ge Te Ge Te Ge Te Ge Te Ge Te Ge Te Ge Te Ge Te Ge Te Ge Te Ge Te Ge Te Ge Te Ge Te Ge Te Ge Te Ge Te Ge Te Ge Te Ge Te Ge Te Ge Te Ge Te Ge Te", "substrate_atoms": 120, "positions_from_the_learned_potential_A": [[-3.87, 3.36, 6.72], [-1.64, 0.46, 6.75], [-1.23, 3.26, 6.93], [-5.05, 4.95, 7.17], [-5.15, 1.58, 7.2], [-4.23, 6.87, 7.26], [-1.77, 5.37, 8.08], [-2.53, 3.38, 8.5], [-2.52, 7.21, 8.52], [-3.81, 1.69, 8.83], [-4.31, 4.56, 8.94], [-1.24, 1.62, 8.95], [-3.82, 6.86, 10.32], [-1.82, 3.97, 10.37], [-1.27, 6.76, 10.48], [-5.06, 1.26, 10.64], [-5.1, 5.09, 10.78], [-4.37, 3.1, 11.24], [-1.83, 1.59, 11.69], [-2.53, 6.93, 12.2], [-2.53, 3.4, 12.32], [-3.81, 5.25, 12.45], [-4.38, 0.7, 12.55], [-1.27, 5.11, 12.58], [-3.81, 3.08, 14.0], [-1.83, 0.18, 14.03], [-1.27, 2.94, 14.12], [-5.08, 4.8, 14.25], [-5.08, 1.26, 14.37], [-4.38, 6.6, 14.89], [-1.83, 5.1, 15.34], [-2.53, 3.13, 15.85], [-2.53, 6.9, 15.98], [-3.81, 1.45, 16.1], [-4.38, 4.2, 16.2], [-1.27, 1.31, 16.23], [-3.81, 6.58, 17.65], [-1.83, 3.69, 17.68], [-1.27, 6.45, 17.78], [-5.08, 0.99, 17.9], [-5.08, 4.77, 18.03], [-4.38, 2.8, 18.54], [-1.79, 1.3, 19.05], [-2.54, 6.62, 19.47], [-2.52, 3.12, 19.61], [-3.82, 4.97, 19.76], [-4.33, 0.44, 19.86], [-1.29, 4.81, 19.92], [-3.81, 2.85, 21.28], [-1.82, 7.16, 21.36], [-1.29, 2.64, 21.53], [-5.08, 4.52, 21.58], [-5.09, 1.04, 21.67], [-4.41, 6.36, 22.16], [-1.7, 4.86, 22.84], [-2.67, 2.92, 23.15], [-2.67, 6.62, 23.15], [-3.7, 1.17, 23.2], [-4.22, 4.05, 23.47], [-1.25, 0.75, 23.77], [-8.96, 3.36, 6.72], [-6.73, 0.46, 6.75], [-6.32, 3.26, 6.93], [-10.13, 4.95, 7.17], [-0.07, 1.58, 7.2], [-9.32, 6.87, 7.26], [-6.86, 5.37, 8.08], [-7.62, 3.38, 8.5], [-7.6, 7.21, 8.52], [-8.89, 1.69, 8.83], [-9.4, 4.56, 8.94], [-6.33, 1.62, 8.95], [-8.91, 6.86, 10.32], [-6.91, 3.97, 10.37], [-6.36, 6.76, 10.48], [-10.14, 1.26, 10.64], [-0.02, 5.09, 10.78], [-9.46, 3.1, 11.24], [-6.92, 1.59, 11.69], [-7.62, 6.93, 12.2], [-7.62, 3.4, 12.32], [-8.9, 5.25, 12.45], [-9.46, 0.7, 12.55], [-6.36, 5.11, 12.58], [-8.9, 3.08, 14.0], [-6.92, 0.18, 14.03], [-6.36, 2.94, 14.12], [-10.16, 4.8, 14.25], [-10.16, 1.26, 14.37], [-9.46, 6.6, 14.89], [-6.92, 5.1, 15.34], [-7.62, 3.13, 15.85], [-7.62, 6.9, 15.98], [-8.9, 1.45, 16.1], [-9.46, 4.2, 16.2], [-6.36, 1.31, 16.23], [-8.9, 6.58, 17.65], [-6.92, 3.69, 17.68], [-6.36, 6.45, 17.78], [-10.16, 0.99, 17.9], [-10.16, 4.77, 18.03], [-9.46, 2.8, 18.54], [-6.92, 1.29, 18.99], [-7.63, 6.6, 19.45], [-7.61, 3.11, 19.58], [-8.91, 4.94, 19.77], [-9.47, 0.39, 19.86], [-6.37, 4.84, 19.88], [-8.87, 2.7, 21.27], [-6.87, 7.15, 21.26], [-6.35, 2.73, 21.37], [-10.13, 4.45, 21.69], [-0.04, 0.94, 21.64], [-9.39, 6.33, 22.17], [-6.81, 4.83, 22.84], [-7.65, 2.87, 23.04], [-7.6, 6.71, 23.09], [-8.96, 1.17, 23.41], [-9.33, 3.87, 23.45], [-6.47, 1.08, 23.41], [-0.07, 1.28, 46.76], [-1.63, 3.5, 47.04], [-0.02, 4.84, 45.15], [-8.41, 2.3, 44.92], [-0.07, 1.31, 42.63], [-1.64, 3.53, 42.71], [-10.15, 4.8, 40.67], [-8.45, 2.36, 40.67], [-10.15, 1.14, 38.56], [-1.67, 3.58, 38.56], [-10.15, 4.8, 36.45], [-8.45, 2.36, 36.45], [-10.15, 1.14, 34.34], [-1.67, 3.58, 34.34], [-10.15, 4.8, 32.22], [-8.45, 2.36, 32.22], [-10.05, 0.98, 30.23], [-1.65, 3.66, 30.2], [-10.04, 4.73, 27.95], [-8.4, 2.46, 28.0], [-10.07, 1.13, 24.99], [-1.72, 3.51, 26.06], [-6.85, 3.71, 46.76], [-8.41, 5.93, 47.04], [-6.8, 7.28, 45.15], [-5.02, 4.74, 44.92], [-6.86, 3.74, 42.63], [-8.42, 5.97, 42.71], [-6.76, 7.23, 40.67], [-5.06, 4.8, 40.67], [-6.76, 3.58, 38.56], [-8.45, 6.02, 38.56], [-6.76, 7.23, 36.45], [-5.06, 4.8, 36.45], [-6.76, 3.58, 34.34], [-8.45, 6.02, 34.34], [-6.76, 7.23, 32.22], [-5.06, 4.8, 32.22], [-6.75, 3.39, 30.16], [-8.49, 6.03, 30.18], [-6.77, 7.22, 27.8], [-5.12, 4.85, 27.7], [-6.7, 3.31, 26.04], [-8.48, 6.08, 25.91], [-3.46, 6.15, 46.76], [-5.02, 1.06, 47.04], [-3.41, 2.41, 45.15], [-1.63, 7.18, 44.92], [-3.47, 6.18, 42.63], [-5.03, 1.09, 42.71], [-3.37, 2.36, 40.67], [-1.67, 7.23, 40.67], [-3.37, 6.02, 38.56], [-5.06, 1.14, 38.56], [-3.37, 2.36, 36.45], [-1.67, 7.23, 36.45], [-3.37, 6.02, 34.34], [-5.06, 1.14, 34.34], [-3.37, 2.36, 32.22], [-1.67, 7.23, 32.22], [-3.21, 5.94, 30.14], [-5.1, 1.18, 30.24], [-3.37, 2.17, 27.99], [-1.76, 7.19, 27.91], [-3.15, 5.76, 26.04], [-5.04, 1.18, 26.09]], "relaxed_positions_A": [[-3.87, 3.36, 6.72], [-1.64, 0.46, 6.75], [-1.23, 3.26, 6.93], [-5.05, 4.95, 7.17], [-5.15, 1.58, 7.2], [-4.23, 6.87, 7.26], [-1.77, 5.37, 8.08], [-2.53, 3.38, 8.5], [-2.52, 7.21, 8.52], [-3.81, 1.69, 8.83], [-4.31, 4.56, 8.94], [-1.24, 1.62, 8.95], [-3.82, 6.86, 10.32], [-1.82, 3.97, 10.37], [-1.27, 6.76, 10.48], [-5.06, 1.26, 10.64], [-5.1, 5.09, 10.78], [-4.37, 3.1, 11.24], [-1.83, 1.59, 11.69], [-2.53, 6.93, 12.2], [-2.53, 3.4, 12.32], [-3.81, 5.25, 12.45], [-4.38, 0.7, 12.55], [-1.27, 5.11, 12.58], [-3.81, 3.08, 14.0], [-1.83, 0.18, 14.03], [-1.27, 2.94, 14.12], [-5.08, 4.8, 14.25], [-5.08, 1.26, 14.37], [-4.38, 6.6, 14.89], [-1.83, 5.1, 15.34], [-2.53, 3.13, 15.85], [-2.53, 6.9, 15.98], [-3.81, 1.45, 16.1], [-4.38, 4.2, 16.2], [-1.27, 1.31, 16.23], [-3.81, 6.58, 17.65], [-1.83, 3.69, 17.68], [-1.27, 6.45, 17.78], [-5.08, 0.99, 17.9], [-5.08, 4.77, 18.03], [-4.38, 2.8, 18.54], [-1.8, 1.3, 19.03], [-2.54, 6.63, 19.49], [-2.52, 3.11, 19.63], [-3.82, 4.97, 19.74], [-4.34, 0.44, 19.85], [-1.28, 4.8, 19.92], [-3.81, 2.86, 21.28], [-1.82, 7.14, 21.35], [-1.29, 2.63, 21.54], [-5.08, 4.52, 21.59], [-5.08, 1.04, 21.69], [-4.4, 6.36, 22.15], [-1.69, 4.86, 22.83], [-2.66, 2.94, 23.17], [-2.67, 6.6, 23.18], [-3.67, 1.17, 23.19], [-4.2, 4.07, 23.46], [-1.21, 0.71, 23.74], [-8.96, 3.36, 6.72], [-6.73, 0.46, 6.75], [-6.32, 3.26, 6.93], [-10.13, 4.95, 7.17], [-0.07, 1.58, 7.2], [-9.32, 6.87, 7.26], [-6.86, 5.37, 8.08], [-7.62, 3.38, 8.5], [-7.6, 7.21, 8.52], [-8.89, 1.69, 8.83], [-9.4, 4.56, 8.94], [-6.33, 1.62, 8.95], [-8.91, 6.86, 10.32], [-6.91, 3.97, 10.37], [-6.36, 6.76, 10.48], [-10.14, 1.26, 10.64], [-0.02, 5.09, 10.78], [-9.46, 3.1, 11.24], [-6.92, 1.59, 11.69], [-7.62, 6.93, 12.2], [-7.62, 3.4, 12.32], [-8.9, 5.25, 12.45], [-9.46, 0.7, 12.55], [-6.36, 5.11, 12.58], [-8.9, 3.08, 14.0], [-6.92, 0.18, 14.03], [-6.36, 2.94, 14.12], [-10.16, 4.8, 14.25], [-10.16, 1.26, 14.37], [-9.46, 6.6, 14.89], [-6.92, 5.1, 15.34], [-7.62, 3.13, 15.85], [-7.62, 6.9, 15.98], [-8.9, 1.45, 16.1], [-9.46, 4.2, 16.2], [-6.36, 1.31, 16.23], [-8.9, 6.58, 17.65], [-6.92, 3.69, 17.68], [-6.36, 6.45, 17.78], [-10.16, 0.99, 17.9], [-10.16, 4.77, 18.03], [-9.46, 2.8, 18.54], [-6.93, 1.29, 18.98], [-7.63, 6.61, 19.47], [-7.61, 3.11, 19.6], [-8.9, 4.94, 19.75], [-9.48, 0.38, 19.86], [-6.36, 4.84, 19.87], [-8.87, 2.7, 21.27], [-6.85, 7.14, 21.26], [-6.35, 2.73, 21.36], [-10.13, 4.45, 21.69], [-0.04, 0.93, 21.67], [-9.36, 6.32, 22.17], [-6.8, 4.82, 22.84], [-7.64, 2.87, 23.05], [-7.59, 6.71, 23.13], [-8.93, 1.16, 23.42], [-9.32, 3.86, 23.44], [-6.44, 1.08, 23.4], [-0.12, 1.33, 46.76], [-1.68, 3.55, 47.04], [-0.07, 4.89, 45.15], [-8.46, 2.35, 44.92], [-0.12, 1.36, 42.63], [-1.69, 3.58, 42.71], [-10.2, 4.85, 40.67], [-8.5, 2.41, 40.67], [-10.2, 1.19, 38.56], [-1.72, 3.63, 38.56], [-10.2, 4.85, 36.45], [-8.5, 2.41, 36.45], [-10.2, 1.19, 34.34], [-1.72, 3.63, 34.34], [-10.2, 4.85, 32.23], [-8.5, 2.41, 32.23], [-10.07, 1.01, 30.26], [-1.67, 3.65, 30.18], [-10.06, 4.71, 28.01], [-8.44, 2.43, 28.02], [-10.05, 1.09, 25.01], [-1.72, 3.48, 26.07], [-6.9, 3.76, 46.76], [-8.46, 5.98, 47.04], [-6.85, 7.33, 45.15], [-5.07, 4.79, 44.92], [-6.9, 3.79, 42.63], [-8.47, 6.02, 42.71], [-6.81, 7.28, 40.67], [-5.11, 4.85, 40.67], [-6.81, 3.63, 38.56], [-8.5, 6.06, 38.56], [-6.81, 7.28, 36.45], [-5.11, 4.85, 36.45], [-6.81, 3.63, 34.34], [-8.5, 6.06, 34.34], [-6.81, 7.28, 32.23], [-5.11, 4.85, 32.23], [-6.76, 3.41, 30.18], [-8.51, 6.06, 30.17], [-6.78, 7.21, 27.81], [-5.15, 4.83, 27.75], [-6.71, 3.29, 26.07], [-8.51, 6.08, 25.91], [-3.51, 6.2, 46.76], [-5.07, 1.11, 47.04], [-3.46, 2.46, 45.15], [-1.68, 7.23, 44.92], [-3.51, 6.23, 42.63], [-5.08, 1.14, 42.71], [-3.42, 2.41, 40.67], [-1.72, 7.28, 40.67], [-3.42, 6.06, 38.56], [-5.11, 1.19, 38.56], [-3.42, 2.41, 36.45], [-1.72, 7.28, 36.45], [-3.42, 6.06, 34.34], [-5.11, 1.19, 34.34], [-3.42, 2.41, 32.23], [-1.72, 7.28, 32.23], [-3.22, 5.95, 30.17], [-5.12, 1.18, 30.23], [-3.38, 2.16, 27.98], [-1.76, 7.18, 27.94], [-3.15, 5.74, 26.09], [-5.06, 1.17, 26.1]], "largest_force_eV_per_A": 0.015}, "run_times": ["structure search with the learned potential PET-MAD and D3 (186 atoms): 488 s on 16 vCPUs (AMD EPYC).", "r²SCAN+rVV10 potentials and edges of a bulk crystal in our DFT code, 2 runs (2 to 12 atoms): 3 to 8 s each on 16 vCPUs (AMD EPYC, Intel Xeon).", "HSE06 band edges of a bulk crystal in our DFT code, 2 runs (2 to 12 atoms): 5 to 8 s each on 16 vCPUs (AMD EPYC).", "r²SCAN+rVV10 relaxation of a slab in our DFT code, 5 runs (66 to 186 atoms): 49 to 782 s each on 16 vCPUs (AMD EPYC).", "r²SCAN+rVV10 single point of a slab in our DFT code, 5 runs (66 to 186 atoms): 45 to 336 s each on 16 vCPUs (AMD EPYC, Intel Xeon)."]}